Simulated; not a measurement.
{"property": "how strain changes a point defect's energies", "host": "SiGe ordered as zinc blende", "formula": "SiGe", "defect": "P on a site of Ge", "symbol": "P_Ge", "method": "Plane-wave PAW DFT, in a supercell of 256 sites with one k-point away from Γ, Gaussian smearing of 0.01 eV and no symmetry, at 0 K and without vibrations, dispersion or spin–orbit coupling. Each charge starts from its own lowest site, structure and spin, which a search of many sites, rebonded shapes and random moves had found in r²SCAN and HSE06, without strain and with an older build. HSE06 relaxed the atoms to 0.005 eV/Å without strain, and to 0.01 at each strain of the series. DD-r²SCAN and r²SCAN each moved the atoms again, without strain. Each method has its own lattice and elastic constants, and its cutoff's middle is 390 eV in HSE06, 450 eV in DD-r²SCAN and 450 eV in r²SCAN. DD-r²SCAN is a dielectric-dependent global hybrid on r²SCAN, whose 7.7% of exact exchange is the inverse of r²SCAN's optical permittivity. G₀W₀ gives only the slope of the host's gap, on r²SCAN's orbitals and lattice and among 6×6×6 k-points. Each relaxed cell was searched for lower electronic states. A strained one starts from the unstrained structure and magnetic order, so another form may come lower under strain. Dipoles come from the stress less the perfect supercell's, averaged over the defect's own symmetry. Charged formation energies have Kumagai and Oba's correction, with r²SCAN's static permittivity and its slope in the strain. Their dipoles take the band edge's own slope, in place of the program's estimated offset.", "known_error": "Against measurements, and as a share of their mean size, HSE06 missed the volumes of 12 dopants in Si, Ge, GaAs and diamond by 20% on average, the pressure shifts of 16 levels in Si, Ge, GaAs and InP by 19%, and the traceless dipoles of 6 defects in Si and diamond by 26%, with every clear sign right. Most of those levels' shifts are largely the band's own. No other host was checked, and so no oxide or nitride.", "definitions": "Strain and stress are positive in tension. The conventional cell's a lies along x and its b in the plane of x and y, and tensors are listed as xx, yy, zz, yz, xz and xy. The elastic dipole is minus the formation energy's slope in the strain, with the atoms' chemical potentials fixed. The relaxation volume is that energy's slope in the pressure, where 1 Å³ is 6.24 meV/GPa. It's the crystal's change of volume at a fixed number of sites. An atom's listed neighbours are only its nearest, and may leave out bonds that are over about a tenth longer. A charged defect's values depend on where its electrons go, and have the Fermi level tied to the valence band's top unless they name the conduction band. Where a strain splits either edge, dipoles and slopes take its mean, while the series takes the highest valence state and the lowest conduction one. Under biaxial strain the crystal is a film on the named plane with a free face, and under uniaxial stress a bar along the named direction with free sides, both by linear elasticity.", "notes": [], "host_crystal": {"space_group": "F-43m", "a_b_c_Å": {"HSE06": [5.551, 5.551, 5.551], "DD-r²SCAN": [5.539, 5.539, 5.539], "r²SCAN": [5.547, 5.547, 5.547]}, "volume_per_atom_Å3": {"HSE06": 21.38, "DD-r²SCAN": 21.24, "r²SCAN": 21.33}, "bulk_modulus_GPa": {"HSE06": 85, "DD-r²SCAN": 87, "r²SCAN": 84}, "elastic_constants_in_HSE06_GPa": {"C11": 150, "C12": 53, "C44": 76}, "band_gap_eV": {"HSE06": 1.1, "DD-r²SCAN": 1.08, "r²SCAN": 0.77}, "gap_under_pressure_meV_per_GPa": {"HSE06": -17.6, "DD-r²SCAN": -16.5, "r²SCAN": -17.5, "G₀W₀": -11.4}, "dipole_to_add_per_unit_charge_for_the_conduction_band_in_HSE06_eV": [-1.5, -1.5, -1.5, 0.0, 0.0, 0.0]}, "states": [{"charge": 1, "net_spin_μB": 0, "structure_in_HSE06": {"point_group_within_0.04_Å": "-43m", "in_words": "One P has 4 Si at 2.36 Å, and lies on a site of Ge, which in the perfect crystal has 4 neighbours at a mean 2.40 Å.", "nearest_atoms_Å": ["P 0.00 0.00 0.00", "Si -1.36 1.36 1.36", "Si -1.36 -1.36 -1.36", "Si 1.36 1.36 -1.36", "Si 1.36 -1.36 1.36"]}, "Bader_charges_and_volumes_in_HSE06": "P -1.57 e and 27.9 Å³; the perfect host's Ge -0.29 e and 23.2 Å³; the perfect host's Si +0.29 e and 19.6 Å³", "elastic_dipole_eV": {"HSE06": [-2.8, -2.8, -2.8, 0.0, 0.0, 0.0], "DD-r²SCAN": [-2.7, -2.7, -2.7, 0.0, 0.0, 0.0], "r²SCAN": [-2.6, -2.6, -2.6, 0.0, 0.0, 0.0]}, "relaxation_volume_Å3": {"HSE06": -5.3, "DD-r²SCAN": -4.9, "r²SCAN": -4.9}, "relaxation_volume_with_the_Fermi_level_at_the_conduction_band_Å3": {"HSE06": -8.1, "DD-r²SCAN": -7.6, "r²SCAN": -7.7}, "slopes_of_the_formation_energy": {"meV_per_%_of_biaxial_strain": {"(0 0 1)": {"HSE06": 37, "DD-r²SCAN": 35, "r²SCAN": 33}}, "meV_per_%_of_strain_under_uniaxial_stress": {"[1 1 0]": {"HSE06": 18, "DD-r²SCAN": 17, "r²SCAN": 16}}}}], "agreement_of_the_methods": "Each of the defect's volumes and slopes has 3 methods. Of the 4 that aren't close to zero, they agree on every sign, and their range is a median 9% of the largest size.", "series_in_HSE06": {"hydrostatic_pressure": {"volume_change_%": [-1.5, 0.0, 1.5], "pressure_GPa": [1.32, 0.0, -1.23], "band_gap_eV": [1.074, 1.096, 1.118], "charge_+1": {"change_in_formation_energy_meV": [-44, 0, 42], "the_same_at_the_conduction_band_meV": [-66, 0, 64], "mean_distance_from_P_to_its_4_nearest_Si_Å": [2.344, 2.356, 2.368]}}, "biaxial_strain_on_(0 0 1)": {"strain_%": [-2.0, -1.0, 0.0, 1.0, 2.0], "stress_GPa": [-3.53, -1.71, 0.0, 1.6, 3.09], "volume_change_per_unit_strain": 1.29, "band_gap_eV": [0.855, 0.977, 1.096, 0.923, 0.755], "rise_of_the_valence_top_beyond_its_mean_slope_meV": [99, 47, 0, 88, 174], "what_spin–orbit_coupling_would_add_to_that_rise_meV": [1, 0, 0, -29, -40], "charge_+1": {"change_in_formation_energy_meV": [20, 9, 0, 124, 242], "the_same_at_the_conduction_band_meV": [-221, -110, 0, -50, -99], "mean_distance_from_P_to_its_4_nearest_Si_Å": [2.334, 2.345, 2.356, 2.367, 2.378]}}, "uniaxial_stress_along_[1 1 0]": {"strain_%": [-1.0, 0.0, 1.0], "stress_GPa": [-1.62, 0.0, 1.55], "volume_change_per_unit_strain": 0.62, "band_gap_eV": [0.991, 1.096, 1.006], "rise_of_the_valence_top_beyond_its_mean_slope_meV": [71, 0, 42], "what_spin–orbit_coupling_would_add_to_that_rise_meV": [-24, 0, -8], "charge_+1": {"change_in_formation_energy_meV": [53, 0, 59], "the_same_at_the_conduction_band_meV": [-52, 0, -32], "mean_distance_from_P_to_its_4_nearest_Si_Å": [2.351, 2.356, 2.361]}}}, "run_times": ["HSE06 relaxation and search for lower states of the perfect supercell, in the DFT code (256 atoms): 55 s on one H200.", "HSE06 relaxation and search for lower states, in the DFT code (256 atoms): 58 s on one H200.", "HSE06 relaxations and searches for lower states under strain of the perfect supercell, in the DFT code, 3 runs (256 atoms): 92 to 180 s each on one H200.", "HSE06 relaxations and searches for lower states under strain, in the DFT code (256 atoms): 394 s on one H200.", "DD-r²SCAN relaxation and search for lower states of the perfect supercell, in the DFT code (256 atoms): 74 s on one H200.", "DD-r²SCAN relaxation and search for lower states, in the DFT code (256 atoms): 75 s on one H200.", "r²SCAN relaxation and search for lower states of the perfect supercell, in the DFT code (256 atoms): 131 s on 32 vCPUs (AMD EPYC).", "r²SCAN relaxation and search for lower states, in the DFT code (256 atoms): 130 s on 32 vCPUs (AMD EPYC)."]}